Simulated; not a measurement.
{"property": "nucleation of a metal on a surface: a small cluster, flat against heaped", "metal": "Pt", "atoms": 5, "substrate": "bare rutile TiO₂(110)", "series": ["Pt clusters on bare rutile TiO₂(110), by the number of atoms", "Clusters of 5 atoms on bare rutile TiO₂(110), by the metal", "Clusters of 5 Pt atoms, by the substrate"], "slab": "The slab was cut from the bulk crystal, with 3 trilayers, of which the lowest is held. Its back has split water, which stands in for the crystal below. Its cell has 126 atoms. Binding on this face swings with the number of layers. The slab's highest filled level lies in its lower half, about 0.3 eV inside the upper half's gap.", "method": "Plane-wave PAW DFT, with a dipole correction, a 2×2 k-mesh and 0.03 eV of Gaussian smearing, from which the energies are extrapolated to none. r²SCAN+rVV10 (cutoff 570 eV) chose the structures. PBEsol (510 eV) and rev-vdW-DF2 (510 eV) relaxed those again wherever they give a value, with no wider search. All are on r²SCAN+rVV10's lattice. In the DFT code each final energy had a search for lower electronic states with collinear spins, which doesn't try every magnetic order. There is no spin–orbit, zero-point or thermal term, and no vibrations were calculated. The free atom is in each method's lowest state, which needn't be the real atom's.", "search": "The learned potentials PET-MAD-S v1.6.0 and PET-OMat-S v1.0.0 (with D3) and a third one relaxed 470 random, grown and altered starts, and any that split or came within 4.3 Å of its periodic image was dropped. r²SCAN+rVV10 at 450 eV on a 1×1 k-mesh shifted off Γ began to relax 24 of their low structures, and went on with 8, of which 2 had the full settings. A potential also chose some of the relaxations' steps, but every structure here ends on DFT's own forces (at most 0.06 eV/Å, or 0.08 in the other relaxed methods).", "definitions": "A cluster is heaped if an atom sits on top of others, or stands over 1.2 Å above one and clearly further from the slab, so an upright one counts. Any other is called flat, and can be tilted, puckered or even three-dimensional. Either may be a saddle. One under which a bond of the slab has parted counts apart, as reacted. Reactions, alloying and defects weren't searched for. But for their difference, the energies are of the lower of flat and heaped, and a positive binding is a gain.", "known_errors": "This method missed our own marks against measurements. In r²SCAN+rVV10, dimers' binding on metals had a median error of 47% (0.09 eV; always guessing the measured median gives 34%), too strong in 6 of 14, with the right sign in 10 of 11 changes over 0.1 eV. Lone atoms' binding, nearly all on metals, had a median error of 26% (0.53 eV; always guessing the measured median gives 15%), too strong in 21 of 26, with the right sign in 48 of 62 changes over 0.1 eV. Whether the flat cluster of six is the lower gave the observed wetting in 50 of 59 pairs, and wrongly said 'wets' in 9 and 'does not wet' in 0, while guessing that metals alone are wetted gets 50. No nitride, silica or passivated face was among these. A search of twice the effort from another seed, on 25 random pairs of this sort, ended over 0.1 eV lower for 8 of 129 structures and as much higher for 1 (by at most 1.2 eV, or 11% of that one's binding against free atoms). It found 6 forms that the first hadn't, and missed 3. With a denser mesh (and a metal one layer thicker) or a wider sheet, the binding per atom of 12 clusters of four against free atoms moved by at most 0.09 eV (2%). Heaped less flat moved by at most 0.11 eV (10% of its mean size), but for one case whose new search missed the lowest heap, by 2.0 eV.", "doubts": ["Some of these results are doubtful; see the notes after them."], "energies_eV": {"heaped less flat, for the whole cluster (positive if flat is lower)": {"r²SCAN+rVV10": -0.67, "PBEsol": -0.71, "rev-vdW-DF2": -0.52}, "binding per atom, against lone adatoms": {"r²SCAN+rVV10": 1.71, "PBEsol": 1.81, "rev-vdW-DF2": 1.61}, "binding of the last atom, against a lone adatom": {"r²SCAN+rVV10": 2.31, "PBEsol": 2.42, "rev-vdW-DF2": 2.17}, "energy per atom over the bulk metal": {"r²SCAN+rVV10": 1.83, "PBEsol": 1.89, "rev-vdW-DF2": 1.76}, "binding per atom, against free atoms": {"r²SCAN+rVV10": 4.28, "PBEsol": 4.52, "rev-vdW-DF2": 4.14}, "binding against two clusters, of 3 and 2 atoms": {"r²SCAN+rVV10": 2.84, "PBEsol": 3.04, "rev-vdW-DF2": 2.92}}, "agreement_on_the_sign": {"heaped less flat, for the whole cluster (positive if flat is lower)": "all 3 methods agree", "binding per atom, against lone adatoms": "all 3 methods agree"}, "structures_in_r²SCAN+rVV10": {"surface_cell_ang": [[10.97, 0.0], [3.31, 10.46]], "flat": {"shape": "planar", "raised_atoms": 0, "distances_between_neighbours_ang": [2.45, 2.46, 2.53, 2.56, 2.56, 2.59], "each_atom's_nearest_in_the_slab_ang": ["Ti 2.46", "O 2.17", "O 2.16", "O 1.95", "O 2.13"], "heights_over_the_clean_slab's_highest_atom_but_H_ang": [1.27, 0.99, 1.11, 1.31, 0.87], "largest_move_of_a_slab_atom_but_H_ang": 0.49, "bader_charge_e": 0.33, "atoms'_Hirshfeld_moments_muB": [0.0, 0.0, 0.0, 0.0, 0.0], "moment_of_the_cell_muB": 0.0, "highest_filled_and_lowest_empty_level_on_the_mesh_from_the_vacuum_eV": [-5.81, -5.22], "binding_within_the_cluster_lifted_off_and_frozen_eV": 14.83, "binding_of_that_frozen_cluster_to_the_slab_eV": 5.92, "distance_to_its_periodic_image_ang": 6.5, "atoms_from_its_middle_ang": ["Pt -2.13 -1.81 0.16", "Pt 0.37 -1.30 -0.12", "Pt -1.22 0.57 0.00", "Pt 0.63 2.17 0.20", "Pt 2.34 0.37 -0.24"], "nearest_slab_atoms_ang": ["O 0.23 3.66 -0.99", "O 3.67 -1.08 -1.08", "O -2.29 2.09 -1.12", "O 1.42 -2.92 -1.12", "Ti -2.72 -2.17 -2.19", "Ti 1.94 1.30 -2.54", "Ti -0.39 -0.45 -2.41", "O 1.52 -0.63 -2.72", "O 3.98 1.22 -2.36", "O -2.37 -0.32 -2.48", "O 0.06 1.44 -2.54", "O -0.87 -2.38 -2.55", "O 2.48 3.18 -2.28", "Ti 2.67 -2.18 -2.32", "Ti -1.22 3.04 -2.39", "Ti -3.57 1.26 -2.25"]}, "heaped": {"shape": "three-dimensional", "raised_atoms": 1, "distances_between_neighbours_ang": [2.56, 2.56, 2.59, 2.59, 2.59, 2.59, 2.66, 2.66], "each_atom's_nearest_in_the_slab_ang": ["O 2.07", "O 2.07", "O 2.07", "O 2.07", "Ti 4.33"], "heights_over_the_clean_slab's_highest_atom_but_H_ang": [1.12, 1.12, 1.12, 1.12, 2.94], "largest_move_of_a_slab_atom_but_H_ang": 0.35, "bader_charge_e": 0.41, "atoms'_Hirshfeld_moments_muB": [-0.4, 0.4, -0.4, 0.4, 0.0], "moment_of_the_cell_muB": 0.0, "highest_filled_and_lowest_empty_level_on_the_mesh_from_the_vacuum_eV": [-4.95, -4.43], "binding_within_the_cluster_lifted_off_and_frozen_eV": 15.17, "binding_of_that_frozen_cluster_to_the_slab_eV": 6.25, "distance_to_its_periodic_image_ang": 7.4, "atoms_from_its_middle_ang": ["Pt -0.25 -1.83 -0.37", "Pt 0.25 1.83 -0.36", "Pt 1.82 -0.32 -0.37", "Pt -1.82 0.32 -0.36", "Pt 0.00 0.00 1.46"], "nearest_slab_atoms_ang": ["O 0.61 -3.34 -1.49", "O 3.00 -1.59 -1.49", "O -0.61 3.34 -1.49", "O -3.00 1.59 -1.49", "Ti 1.20 0.87 -2.61", "Ti -1.19 -0.88 -2.62", "O -0.74 1.01 -2.95", "O 0.74 -1.01 -2.95", "O -3.18 -0.80 -2.71", "O 1.72 2.79 -2.71", "O -1.72 -2.79 -2.71", "O 3.18 0.79 -2.71", "Ti -1.90 2.59 -2.75", "Ti 1.90 -2.59 -2.76"]}}, "lone_adatom": {"binding_against_the_free_atom_eV": {"r²SCAN+rVV10": 2.57, "PBEsol": 2.71, "rev-vdW-DF2": 2.53}, "in_r²SCAN+rVV10": {"each_atom's_nearest_in_the_slab_ang": ["O 1.94"], "heights_over_the_clean_slab's_highest_atom_but_H_ang": [0.98], "largest_move_of_a_slab_atom_but_H_ang": 0.32, "bader_charge_e": 0.1, "atoms'_Hirshfeld_moments_muB": [0.0], "moment_of_the_cell_muB": 0.0, "highest_filled_and_lowest_empty_level_on_the_mesh_from_the_vacuum_eV": [-6.34, -4.78]}}, "free_atom's_unpaired_electrons": {"r²SCAN+rVV10": 2.0, "PBEsol": 2.0, "rev-vdW-DF2": 2.0, "HSE06+D3(BJ)": 2.0}, "bulk_metal_cohesive_energy_eV": {"r²SCAN+rVV10": 6.11, "PBEsol": 6.41, "rev-vdW-DF2": 5.9}, "clean_slab_in_r²SCAN+rVV10": {"band_edges_from_the_vacuum_on_a_2x2_mesh_through_Gamma_eV": [-7.53, -5.3]}, "other_runs": "Those of the lone adatom, the clean slab and the other references are in this pair's record of two atoms, and each smaller cluster's in its own.", "notes_on_the_results": {"doubts": ["The program questioned the state or energy of the free atom in PBEsol (fractionally_occupied_shell) and the free atom in rev-vdW-DF2 (fractionally_occupied_shell)."]}, "run_times": ["relaxations with a learned potential, and not DFT, 5 runs (131 atoms): 3 to 46 s each on one shared H100.", "search for a cluster's structures on the learned potential PET-MAD-S v1.6.0 (131 atoms): 1,097 s on 8 vCPUs (AMD EPYC).", "search for a cluster's structures on the learned potential PET-OMat-S v1.0.0 (131 atoms): 708 s on 8 vCPUs (AMD EPYC).", "r²SCAN+rVV10 points of a first look at a cluster, in the DFT code, 10 runs (131 atoms): 140 to 443 s each on 8 vCPUs (AMD EPYC, AMD EPYC 9755, Intel Xeon).", "r²SCAN+rVV10 points of a first look at a cluster (first steps chosen on PET-OMat-S v1.0.0, corrected to them), in the DFT code, 8 runs (131 atoms): 203 to 711 s each on 8 vCPUs (AMD EPYC 9755, Intel Xeon).", "r²SCAN+rVV10 points of a first look at a cluster (first steps chosen on PET-MAD-S v1.6.0, corrected to them), in the DFT code, 6 runs (131 atoms): 215 to 1,743 s each on 8 vCPUs (AMD EPYC, AMD EPYC 9755, Intel Xeon).", "r²SCAN+rVV10 points that relax a cluster (first steps chosen on PET-MAD-S v1.6.0, corrected to them), in the DFT code, 2 runs (131 atoms): 476 to 1,196 s each on 8 vCPUs (AMD EPYC, Intel Xeon).", "r²SCAN+rVV10 points that relax a cluster, in the DFT code, 2 runs (131 atoms): 1,121 to 1,664 s each on 8 vCPUs (Intel Xeon).", "r²SCAN+rVV10 points that relax a cluster (first steps chosen on PET-OMat-S v1.0.0, corrected to them), in the DFT code, 4 runs (131 atoms): 1,025 to 5,271 s each on 8 vCPUs (AMD EPYC, Intel Xeon).", "r²SCAN+rVV10 points that relax a cluster, with the search for lower states, in the DFT code (131 atoms): 958 s on 16 vCPUs (AMD EPYC).", "r²SCAN+rVV10 points that relax a cluster, with the search for lower states (first steps chosen on PET-MAD-S v1.6.0, corrected to them), in the DFT code (131 atoms): 691 s on 16 vCPUs (AMD EPYC).", "PBEsol points that relax a cluster, with the search for lower states, in the DFT code (131 atoms): 410 s on 16 vCPUs (Intel Xeon).", "rev-vdW-DF2 points that relax a cluster, with the search for lower states, in the DFT code (131 atoms): 1,346 s on 16 vCPUs (Intel Xeon).", "r²SCAN+rVV10 single points of a cluster lifted off its slab, with the search for lower states, in the DFT code, 2 runs (5 atoms): 418 to 954 s each on 8 vCPUs (Intel Xeon).", "PBEsol points that relax a cluster, with the search for lower states (first steps chosen on PET-MAD-S v1.6.0, corrected to them), in the DFT code (131 atoms): 1,480 s on 16 vCPUs (Intel Xeon).", "rev-vdW-DF2 points that relax a cluster, with the search for lower states (first steps chosen on PET-MAD-S v1.6.0, corrected to them), in the DFT code (131 atoms): 1,823 s on 16 vCPUs (Intel Xeon)."]}